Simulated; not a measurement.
{"reaction": "Ir(acac)3 + H → Ir(CH3C(O)CHC(CH2)O)(acac)2 + H2", "what": "Abstraction in the gas: H takes H from C.", "abbreviations": {"acac": "acetylacetonate, C5H7O2"}, "about": "One reaction of two uncharged molecules in the gas. The first is a precursor for atomic layer or chemical vapour deposition, a fragment of one or the product of its earlier exchanges, and the other a co-reactant, etchant, by-product or radical that it may meet. Such reactions run where doses overlap, and are only analogues of those on a surface. The reaction was listed by rule, so the same pair may react faster in another way, and its molecules may never have been made. Each is taken as a monomer, though some, such as BH3 and many of Al's, dimerise. Formulas show which atoms are joined, and no multiple bonds.", "method": {"program": "PySCF 2.15.1, in Gaussian basis sets with density fitting. Elements beyond Kr have scalar-relativistic core potentials, and lighter ones no relativity.", "search": "The learned potential OrbMol-v2 searched each molecule's shapes, conformers and spins. It sought the path from random guesses with the bonds half made, and by drawing the free molecules together, and followed each saddle down on both sides. Isomers of one complex are taken to interconvert freely.", "structures": "The lowest few forms of each molecule and the lowest path's saddles were relaxed in ωB97X-D3(BJ), in def2-TZVP with def2-SVP on C and H. So were that path's intermediates, and the reactants' complex and the deepest one where the potential binds them by over 34 kJ/mol, in one whole spin. That functional also gave the harmonic vibrations (by finite differences), the dipoles, the Mayer bond orders and the Hirshfeld charges, whose free atoms are spherical, spin-restricted Hartree–Fock ones.", "energies": "Single points on those structures in def2-TZVPD, with no counterpoise correction. ωB97M-V is the main method, and each molecule has the spin that is lowest in it. Open shells are unrestricted, and so is a singlet saddle, pair's complex or molecule with a partly filled d shell, where ωB97X-D3(BJ) finds that lower. Those states were tested for stability only in that functional, from which the others start. The d⁰ molecules of Cr, Ru and Os were tested too, unless a doubt says otherwise, but are taken as open shells only where all four functionals prefer that by 8 kJ/mol or more, since exact exchange favours it. Other singlet molecules are restricted and untested. r²SCAN has no exact exchange, and usually puts barriers too low. Spin–orbit coupling is left out, but for the levels of free O, OH and halogen atoms, which are from separate first-order PBE0 runs in our DFT code.", "thermal_terms": "Ideal gases at 1 bar, of rigid rotors with unscaled harmonic vibrations, each in one conformer. The entropy of modes under about 100 cm⁻¹ is damped by Grimme's formula. All the methods share these terms.", "rates": "Transition-state theory from the free reactants over each saddle, with Eckart's tunnelling. That is in series with their meeting, as hard spheres 5 Å across, and with the products' parting, by detailed balance with such a meeting (or for a single product, with its falling apart at kT/h). They're forward rates, in the limit of high pressure, with any complex in a steady state. An error of 10 kJ/mol changes one eightfold at 300 °C. The shared entropies' error can be tenfold too, and isn't in the spread."}, "known_errors": ["Against measurements on small molecules, ωB97M-V missed three of our five marks. Its reaction enthalpies are off by 7 kJ/mol on average (8%) in 27 cases with no transition metal, which passed, and by 20 (24%) in 14 with one, which missed. Its 16 rates of abstraction are off threefold on average, which passed. Its 12 other rates are off twentyfold, and their changes between like cases by 106%, which missed. The worst are its only two of transition metals: Ti(NMe2)4 with NH3 is ten million times too slow, for no known reason, and Fe(CO)4 with H2, which changes spin, 20,000 times too fast. Its 20 activation energies are off by 7 kJ/mol (42%), which missed. In that order CCSD(T), which lacks that Ti case, is off by 6%, 16%, elevenfold, eightfold and 21%. Four more cases have no calculated rate. Nearly all the rates are of silanes and germanes, and none is of Mo, W, Ru, Rh or Ir, nor of an exchange between centres, a silylation, an addition to an oxo or a transfer of O.", "In 47 random cases with a rate, most of them small, a separate search from other random starts gave one over ten times higher in 1 (2%), by 300,000 times, and over ten times lower in 2.", "DFT refines only the potential's lowest saddle for a stage, unless that fails. "], "molecules": {"Ir(acac)3": {"spin": "singlet", "reacting_bonds": ["C–H 1.10 Å, order 0.96"], "charges_e": ["Ir +0.36", "C -0.11"], "dipole_D": 0.0, "symmetry_number": 6}, "H": {"spin": "doublet", "dipole_D": 0.0, "symmetry_number": 1}, "Ir(CH3C(O)CHC(CH2)O)(acac)2": {"spin": "doublet", "charges_e": ["Ir +0.37"], "dipole_D": 0.29, "symmetry_number": 1}, "H2": {"spin": "singlet", "reacting_bonds": ["H–H 0.76 Å, order 1.00"], "dipole_D": 0.0, "symmetry_number": 2}}, "reaction_enthalpy_at_298_K_kJ_mol": {"ωB97M-V": -35.5, "PW6B95-D3(BJ)": -45.0, "PBE0-D3(BJ)": -37.7, "r²SCAN-D4": -62.2, "range": "26.7 kJ/mol, 59% of their mean size", "signs": "agree"}, "of_which_zero_point_kJ_mol": -8.5, "reaction_entropy_at_298_K_J_mol_K": 26.8, "ωB97M-V_reaction_free_energy_at_1_bar_kJ_mol": {"100 °C": -45.8, "200 °C": -49.2, "300 °C": -52.8, "400 °C": -56.5}, "paths": [{"whole_spin": "doublet", "tries": 224, "path": "The lowest found. A lower one may exist.", "stages": [{"saddle_between": "the reactants' complex and the products' complex, by descents on the potential, whose saddle is like this one", "imaginary_mode_cm-1": "1483i", "enthalpy_over_the_free_reactants_at_298_K_kJ_mol": {"ωB97M-V": 29.0, "PW6B95-D3(BJ)": 17.9, "PBE0-D3(BJ)": 13.7, "r²SCAN-D4": -5.3, "range": "34.3 kJ/mol, 208% of their mean size", "signs": "differ"}, "of_which_zero_point_kJ_mol": -6.3, "entropy_at_298_K_J_mol_K": -87.1, "parting": ["C–H 1.32 Å, order 0.51"], "forming": ["H–H 0.96 Å, order 0.48"], "charge_on_the_first_reactants_atoms_e": 0.01, "spin_on_them": 0.55, "structure_Å": "Ir 0.00 0.00 0.00; C 3.29 2.48 1.13; H 3.80 3.32 0.63; H 2.90 2.81 2.10; H 4.03 1.68 1.33; C 2.16 1.91 0.31; O 1.54 0.96 0.88; C 1.89 2.45 -0.96; H 2.53 3.27 -1.29; C 0.88 2.04 -1.86; C 0.80 2.71 -3.18; H -0.20 2.67 -3.64; H 1.30 3.68 -3.26; H 1.51 1.95 -3.99; O 0.03 1.11 -1.68; C -0.63 -2.02 3.71; H -1.26 -1.79 4.59; H -0.93 -3.00 3.30; H 0.42 -2.10 4.02; C -0.74 -0.98 2.63; O -0.04 -1.23 1.60; C -1.57 0.15 2.83; H -2.09 0.19 3.79; C -1.78 1.21 1.94; C -2.71 2.33 2.34; H -3.12 2.20 3.35; H -2.16 3.29 2.29; H -3.53 2.39 1.61; O -1.27 1.35 0.79; C -2.82 -2.53 -1.97; H -2.70 -3.43 -2.59; H -3.35 -1.75 -2.55; H -3.44 -2.77 -1.10; C -1.50 -1.98 -1.50; O -1.61 -0.95 -0.76; C -0.31 -2.60 -1.90; H -0.41 -3.47 -2.55; C 1.01 -2.22 -1.57; C 2.17 -3.02 -2.10; H 2.83 -2.36 -2.68; H 2.76 -3.41 -1.25; H 1.85 -3.86 -2.73; O 1.35 -1.24 -0.83; H 2.01 1.40 -4.60"}], "lowest_complexes_found": [{"what": "the reactants' complex", "enthalpy_over_the_free_reactants_at_298_K_kJ_mol": {"ωB97M-V": -0.1, "PW6B95-D3(BJ)": -2.3, "PBE0-D3(BJ)": -2.6, "r²SCAN-D4": -3.4, "range": "3.3 kJ/mol, of values near zero", "signs": "too near zero to tell"}, "entropy_at_298_K_J_mol_K": -61.2, "parting": ["C–H 1.10 Å, order 0.95"], "forming": ["H–H 3.53 Å, order 0.00"], "charge_on_the_first_reactants_atoms_e": 0.0, "spin_on_them": 0.04}]}], "rates": {"°C": [100, 200, 300, 400], "log10_rate_constant_cm3_per_molecule_and_s": {"ωB97M-V": [-14.3, -13.5, -12.9, -12.5], "PW6B95-D3(BJ)": [-12.8, -12.3, -11.9, -11.6], "PBE0-D3(BJ)": [-12.3, -11.9, -11.6, -11.3], "r²SCAN-D4": [-10.2, -10.2, -10.1, -10.0], "range": [4.1, 3.3, 2.8, 2.5]}, "ωB97M-V_log10_chance_per_collision": [-5.7, -4.9, -4.4, -4.0], "ωB97M-V_limited_at_300_°C_by": "a saddle", "ωB97M-V_tunnelling_factor_at_the_highest_saddle": [4.6, 2.5, 1.9, 1.6]}, "run_times": ["search over shapes, conformers and spins, with the learned potential OrbMol-v2, 2 runs (42 to 43 atoms): 336 to 371 s each on 16 vCPUs (AMD EPYC).", "ωB97X-D3(BJ) relaxations and vibrations, and single points in four functionals, in PySCF, 2 runs (42 to 43 atoms): 17,334 to 22,682 s each on 32 vCPUs (AMD EPYC).", "ωB97X-D3(BJ) relaxations and vibrations, and single points in four functionals, in PySCF, 2 runs (1 to 2 atoms): 3 to 8 s each on 4 vCPUs (AMD EPYC).", "search over shapes, conformers and spins, with the learned potential OrbMol-v2 (2 atoms): 12 s on 4 vCPUs (Intel Xeon).", "search for a reaction's path, with the learned potential OrbMol-v2 (44 atoms): 965 s on 16 vCPUs (Intel Xeon).", "ωB97X-D3(BJ) saddle search and vibrations, and single points in four functionals, in PySCF (44 atoms): 22,422 s on 32 vCPUs (AMD EPYC).", "ωB97X-D3(BJ) relaxation of a complex, its vibrations, and single points in four functionals, in PySCF (44 atoms): 24,088 s on 32 vCPUs (AMD EPYC).", "search for a reaction's path, with the learned potential OrbMol-v2 (44 atoms): 1,814 s on 32 vCPUs (AMD EPYC)."]}